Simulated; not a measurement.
{"property": "segregation of a dopant, solute or vacancy to a planar fault", "host": "Cu", "host_structure": "fcc", "fault": "top of the slip by 1/2[1 -1 0] on (1 1 0)", "guest": "Rh on a site of Cu", "series": ["Guests on sites of Cu at the top of the slip by 1/2[1 -1 0] on (1 1 0) in fcc Cu"], "definition": "A segregation energy is that of the cell with the guest at a site, less that with it at the reference, 10.8 Å from the fault's middle. A negative one means that the fault binds the guest. The crystal has slipped by 0.50 of the vector, where its energy is highest, so a negative one lowers the barrier to slip.", "method": "r²SCAN, with plane waves and PAW, in a fixed periodic cell of 136 sites, in which the faults lie 22 Å apart and the guest 8.8 Å from its images. The learned potential PET-MAD, which knows no charge, relaxed 15 starts, with the guest or its neighbours pushed off each site. r²SCAN relaxed every atom, from each ideal site, keeping each start's symmetry, with each atomic plane's centre held sideways. The plane waves faded out smoothly about a cutoff of 450 eV, with Gaussian smearing of 0.2 eV, and energies are taken to zero width. It was relaxed on 4×4×1 k-points, and its energy is on 7×7×2. The DFT code's search for lower electronic states ran on each final structure, on the coarser mesh, and included magnetic ones. PBEsol and RPBE repeated the main sites as single points on r²SCAN's structures, at 360 and 360 eV. The structures were scaled by 0.997 for PBEsol and 1.027 for RPBE, which brings the pure host to that functional's own volume. There is no spin–orbit coupling, and no vibration or temperature. Neighbours are listed out to 3.08 Å, or to 1.22 times the nearest one's distance if that is more.", "known_errors": "These segregation energies haven't been checked against measurements. Wider or longer cells, or denser k-meshes, moved the energies of ten substitutional solutes in nonmagnetic elemental metals by 0.005 eV (5%) on average, and at most by 0.02. Larger cells weren't tried in compounds. A search with three times the starts and no symmetry changed one of 13 cases drawn at random, none of them an interstitial, by over 0.01 eV. That was Ni in TiN, by 0.06, which can leave its site in several directions. A metal's expansion is an estimate, corrected by the finer mesh's stress and a guessed stiffness, and can differ by 0.05 Å from its relaxed structure's.", "segregation_energy_on_the_site_nearest_the_fault's_middle_eV": {"r2SCAN": 0.193, "PBEsol": 0.212, "RPBE": 0.192}, "agreement": "The methods agree on the sign. They span 0.02, or 10% of their mean size.", "lowest_site_near_the_fault": {"height_ang": -3.21, "segregation_energy_eV": {"r2SCAN": 0.006, "PBEsol": 0.006, "RPBE": 0.006}}, "sites": [{"height_ang": -0.75, "segregation_energy_eV": {"r2SCAN": 0.193, "PBEsol": 0.212, "RPBE": 0.192}, "r2SCAN": {"without_the_guest": {"neighbours_ang": "2 Cu at 2.328, 1 Cu at 2.465, 4 Cu at 2.476, 2 Cu at 2.528, 2 Cu at 2.932", "bader_charge_e": -0.02}, "neighbours_ang": "2 Cu at 2.396, 4 Cu at 2.548, 1 Cu at 2.582, 2 Cu at 2.587, 2 Cu at 2.828", "move_off_the_site_ang": 0.11, "bader_charge_e": -0.39, "segregation_on_the_coarser_mesh_eV": 0.201}}, {"height_ang": -1.9, "segregation_energy_eV": {"r2SCAN": 0.039, "PBEsol": 0.039, "RPBE": 0.037}, "r2SCAN": {"without_the_guest": {"neighbours_ang": "4 Cu at 2.476, 2 Cu at 2.528, 4 Cu at 2.551, 1 Cu at 2.557, 2 Cu at 2.932", "bader_charge_e": 0.01}, "neighbours_ang": "4 Cu at 2.526, 2 Cu at 2.554, 4 Cu at 2.586, 1 Cu at 2.598, 2 Cu at 2.881", "move_off_the_site_ang": 0.03, "bader_charge_e": -0.41, "segregation_on_the_coarser_mesh_eV": 0.037}}, {"height_ang": -3.21, "segregation_energy_eV": {"r2SCAN": 0.006, "PBEsol": 0.006, "RPBE": 0.006}, "r2SCAN": {"without_the_guest": {"neighbours_ang": "1 Cu at 2.465, 1 Cu at 2.514, 4 Cu at 2.520, 2 Cu at 2.528, 4 Cu at 2.551", "bader_charge_e": 0.0}, "neighbours_ang": "1 Cu at 2.522, 4 Cu at 2.553, 3 Cu at 2.559, 4 Cu at 2.573", "move_off_the_site_ang": 0.0, "bader_charge_e": -0.42, "segregation_on_the_coarser_mesh_eV": -0.001}}, {"height_ang": -9.52, "segregation_energy_eV": {"r2SCAN": 0.017}, "r2SCAN": {"without_the_guest": {"neighbours_ang": "12 Cu at 2.529", "bader_charge_e": 0.0}, "neighbours_ang": "10 Cu at 2.558, 2 Cu at 2.564", "move_off_the_site_ang": 0.0, "bader_charge_e": -0.42, "segregation_on_the_coarser_mesh_eV": 0.005}}, {"height_ang": 10.78, "role": "the reference", "stands_at_eV": 0.0, "r2SCAN": {"without_the_guest": {"neighbours_ang": "12 Cu at 2.529", "bader_charge_e": 0.0}, "neighbours_ang": "10 Cu at 2.558, 2 Cu at 2.565", "move_off_the_site_ang": 0.0, "bader_charge_e": -0.42}}], "relaxation_volume_at_the_reference_from_the_cell's_pressure_r2SCAN_ang3": 3.0, "clean_fault_r2SCAN": {"energy_mJ_per_m2": 772, "expansion_along_the_normal_ang": 0.07, "volume_for_each_site_ang3": 11.47}, "perfect_crystal_r2SCAN": {"space_group": "Fm-3m (225)", "unstrained_cell_to_which_the_indices_refer": {"a_ang": 3.576, "b_ang": 3.576, "c_ang": 3.576, "alpha": 90.0, "beta": 90.0, "gamma": 90.0}, "bulk_modulus_at_fixed_shape_and_sites_GPa": 162}, "structures_r2SCAN": {"about": "The atoms are those nearest the guest, in Å from it, with z along the fault's normal.", "cell_ang": [[5.057, -7.151, 0.0], [5.057, 7.151, 0.0], [0.0, -1.788, 21.56]], "at_a_height_of_-0.75_ang": ["Rh 0.000 0.000 0.000", "Cu 0.000 -1.892 1.470", "Cu 0.000 1.893 1.471", "Cu -1.277 -1.788 -1.289", "Cu 1.277 -1.788 -1.289", "Cu 1.277 1.792 -1.287", "Cu -1.277 1.792 -1.287", "Cu 0.000 0.003 -2.582", "Cu 2.584 0.003 -0.126", "Cu -2.584 0.003 -0.126", "Cu 1.244 0.002 2.540", "Cu -1.244 0.002 2.540", "Cu -2.497 -1.781 1.377", "Cu 2.497 -1.781 1.377", "Cu 2.497 1.787 1.376", "Cu -2.497 1.787 1.376", "Cu 0.000 -3.563 -0.137", "Cu 0.000 3.568 -0.132", "Cu 2.534 0.002 -2.588", "Cu -2.534 0.002 -2.588", "Cu 0.000 -1.799 3.880", "Cu 0.000 1.803 3.880", "Cu 2.529 3.578 -0.113", "Cu -2.529 3.578 -0.113", "Cu 3.798 1.801 -1.283", "Cu -3.798 1.801 -1.283", "Cu 0.000 -3.567 -2.595", "Cu 0.000 3.573 -2.592", "Cu -1.266 -1.783 -3.835", "Cu 1.266 -1.783 -3.835"], "at_the_reference": ["Rh 0.000 0.000 0.000", "Cu 1.278 -1.807 1.283", "Cu 1.278 -1.807 -1.282", "Cu 1.278 1.807 1.282", "Cu 1.278 1.807 -1.283", "Cu -1.278 -1.807 1.283", "Cu -1.278 -1.807 -1.282", "Cu -1.278 1.807 1.282", "Cu -1.278 1.807 -1.283", "Cu 2.559 0.000 0.000", "Cu -2.559 0.000 0.000", "Cu 0.000 0.001 -2.565", "Cu 0.000 -0.001 2.565", "Cu 0.000 3.572 0.001", "Cu 0.000 -3.572 -0.001", "Cu 2.531 0.000 -2.533", "Cu 2.531 0.000 2.533", "Cu -2.531 0.000 -2.533", "Cu -2.531 0.000 2.533", "Cu -2.528 -3.576 0.000", "Cu -2.528 3.576 0.000", "Cu 3.797 -1.793 1.269", "Cu 3.797 1.793 -1.269", "Cu -3.797 -1.793 1.269", "Cu -3.797 1.793 -1.269", "Cu 0.000 -3.579 2.538", "Cu 0.000 3.579 -2.538", "Cu 0.000 3.578 2.539", "Cu 0.000 -3.578 -2.539", "Cu 1.265 -1.789 3.807"]}, "run_times": ["r²SCAN relaxation of the perfect crystal, in the DFT code (1 atoms): 12 s on 8 vCPUs (AMD EPYC).", "r²SCAN single points of the perfect crystal, in the DFT code (17 atoms): 338 s on 8 vCPUs (AMD EPYC).", "r²SCAN relaxations and single points along a slip, in the DFT code (17 atoms): 1,095 s on 16 vCPUs (AMD EPYC).", "a search of a guest's sites and forms on the learned potential PET-MAD (136 atoms): 46 s on 16 vCPUs (Intel Xeon).", "r²SCAN runs of the wide cell without a guest, in the DFT code, 2 runs (136 atoms): 215 to 1,100 s each on 16 vCPUs (Intel Xeon).", "r²SCAN relaxation and single point of a guest at one site, in the DFT code, 5 runs (136 atoms): 1,192 to 2,794 s each on 16 vCPUs (AMD EPYC, AMD EPYC 9755, Intel Xeon 6975P-C).", "PBEsol search for the perfect crystal's volume, in the DFT code (1 atoms): 4 s on 8 vCPUs (AMD EPYC).", "PBEsol single points on r²SCAN's structures, in the DFT code, 4 runs (136 atoms): 610 to 1,197 s each on 16 vCPUs (AMD EPYC, Intel Xeon).", "RPBE search for the perfect crystal's volume, in the DFT code (1 atoms): 6 s on 8 vCPUs (AMD EPYC).", "RPBE single points on r²SCAN's structures, in the DFT code, 4 runs (136 atoms): 425 to 628 s each on 16 vCPUs (AMD EPYC, AMD EPYC 9R45, Intel Xeon)."]}